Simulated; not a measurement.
{"reaction": "RhH3F3 + H2 → RhH4F2 + HF", "what": "Hydrogenolysis in the gas: one H of H2 takes the place of F on Rh, and that leaves with the other.", "about": "One reaction of two uncharged molecules in the gas. The first is a precursor for atomic layer or chemical vapour deposition, a fragment of one or the product of its earlier exchanges, and the other a co-reactant, etchant, by-product or radical that it may meet. Such reactions run where doses overlap, and are only analogues of those on a surface. The reaction was listed by rule, so the same pair may react faster in another way, and its molecules may never have been made. Each is taken as a monomer, though some, such as BH3 and many of Al's, dimerise. Formulas show which atoms are joined, and no multiple bonds.", "method": {"program": "PySCF 2.15.1, in Gaussian basis sets with density fitting. Elements beyond Kr have scalar-relativistic core potentials, and lighter ones no relativity.", "search": "The learned potential OrbMol-v2 searched each molecule's shapes, conformers and spins. It sought the path from random guesses with the bonds half made, and by drawing the free molecules together, and followed each saddle down on both sides. Isomers of one complex are taken to interconvert freely.", "structures": "The lowest few forms of each molecule and the lowest path's saddles were relaxed in ωB97X-D3(BJ), in def2-TZVP with def2-SVP on C and H. So were that path's intermediates, and the reactants' complex and the deepest one where the potential binds them by over 34 kJ/mol, in one whole spin. That functional also gave the harmonic vibrations (by finite differences), the dipoles, the Mayer bond orders and the Hirshfeld charges, whose free atoms are spherical, spin-restricted Hartree–Fock ones."}, "no_result": "RhH4F2 has no result, as its calculation gave no sound minimum. So no path was sought.", "run_times": ["search over shapes, conformers and spins, with the learned potential OrbMol-v2, 4 runs (2 to 7 atoms): 12 to 41 s each on 4 vCPUs (AMD EPYC, Intel Xeon).", "ωB97X-D3(BJ) relaxations and vibrations, and single points in four functionals, in PySCF, 2 runs (7 atoms): 1,072 to 1,160 s each on 16 vCPUs (AMD EPYC, Intel Xeon).", "ωB97X-D3(BJ) relaxations and vibrations, and single points in four functionals, in PySCF, 2 runs (2 atoms): 8 to 10 s each on 4 vCPUs (AMD EPYC)."]}